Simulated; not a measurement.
{"series": "Reactions of BBr3 in the gas: exchange at B–Br", "what_changes": "the other molecule", "about": "These values are gathered from the members' own records, and the series may have further members that aren't given here. A pair of members is compared in the methods that have both. The methods disagree on it if two put it in opposite orders, each by more than any stated margin, and it's otherwise too close to tell if one is within that margin. Signs are counted likewise. A percentage is null where the mean size is within the margin. Agreement between methods doesn't show that they're right.", "quantities": [{"quantity": "the reaction's enthalpy at 298 K, in kJ/mol", "methods_and_checks": ["Single points in def2-TZVPD in PySCF, on ωB97X-D3(BJ) structures (or in a few cases ωB97X-V's) that the learned potential OrbMol-v2 proposed, with harmonic thermal terms. Each is one reaction of free molecules in the gas, which was listed by rule, and the pair may react faster in another way. Against measurements on small molecules, ωB97M-V missed three of our five marks. Its reaction enthalpies are off by 7 kJ/mol on average (8%) in 27 cases with no transition metal, which passed, and by 20 (24%) in 14 with one, which missed. Its 16 rates of abstraction are off threefold on average, which passed. Its 12 other rates are off twentyfold, and their changes between like cases by 106%, which missed. The worst are its only two of transition metals: Ti(NMe2)4 with NH3 is ten million times too slow, for no known reason, and Fe(CO)4 with H2, which changes spin, 20,000 times too fast. Its 20 activation energies are off by 7 kJ/mol (42%), which missed. In that order CCSD(T), which lacks that Ti case, is off by 6%, 16%, elevenfold, eightfold and 21%. Four more cases have no calculated rate. Nearly all the rates are of silanes and germanes, and none is of Mo, W, Ru, Rh or Ir, nor of an exchange between centres, a silylation, an addition to an oxo or a transfer of O."], "members": [{"member": "BBr3 + (CH3)2NNH2 → BBr2NHN(CH3)2 + HBr", "note": "Its own record has doubts.", "ωB97M-V": -75.5, "PW6B95-D3(BJ)": -70.9, "PBE0-D3(BJ)": -70.6, "r²SCAN-D4": -69.5}, {"member": "BBr3 + (CH3)3CNH2 → BBr2NHC(CH3)3 + HBr", "note": "Its own record has doubts.", "ωB97M-V": -73.3, "PW6B95-D3(BJ)": -69.5, "PBE0-D3(BJ)": -67.9, "r²SCAN-D4": -64.9}, {"member": "BBr3 + Al(C2H5)3 → BBr2CH2CH3 + Al(C2H5)2Br", "note": "Its own record has doubts.", "ωB97M-V": -139.7, "PW6B95-D3(BJ)": -137.7, "PBE0-D3(BJ)": -137.6, "r²SCAN-D4": -137.5}, {"member": "BBr3 + Al(CH3)2Cl → BBr2Cl + Al(CH3)2Br", "note": "Its own record has doubts.", "ωB97M-V": -10.7, "PW6B95-D3(BJ)": -10.1, "PBE0-D3(BJ)": -10.7, "r²SCAN-D4": -9.8}, {"member": "BBr3 + Al(CH3)3 → BBr2CH3 + Al(CH3)2Br", "note": "Its own record has doubts.", "ωB97M-V": -125.5, "PW6B95-D3(BJ)": -123.4, "PBE0-D3(BJ)": -124.2, "r²SCAN-D4": -124.2}, {"member": "BBr3 + Al(N(CH3)2)3 → BBr2N(CH3)2 + Al(N(CH3)2)2Br", "note": "Its own record has doubts.", "ωB97M-V": -163.3, "PW6B95-D3(BJ)": -161.5, "PBE0-D3(BJ)": -162.9, "r²SCAN-D4": -157.5}, {"member": "BBr3 + AlCl3 → BBr2Cl + AlBrCl2", "note": "Its own record has doubts.", "ωB97M-V": -10.3, "PW6B95-D3(BJ)": -10.1, "PBE0-D3(BJ)": -10.4, "r²SCAN-D4": -9.2}, {"member": "BBr3 + AlH(CH3)2 → BHBr2 + Al(CH3)2Br", "ωB97M-V": -109.6, "PW6B95-D3(BJ)": -109.2, "PBE0-D3(BJ)": -107.6, "r²SCAN-D4": -109.2}, {"member": "BBr3 + AlH3 → BHBr2 + AlH2Br", "note": "Its own record has doubts.", "ωB97M-V": -99.7, "PW6B95-D3(BJ)": -99.9, "PBE0-D3(BJ)": -97.7, "r²SCAN-D4": -100.0}, {"member": "BBr3 + AlI3 → BBr2I + AlBrI2", "note": "Its own record has doubts.", "ωB97M-V": 6.5, "PW6B95-D3(BJ)": 6.8, "PBE0-D3(BJ)": 7.4, "r²SCAN-D4": 5.7}, {"member": "BBr3 + BCl3 → BBr2Cl + BBrCl2", "ωB97M-V": 0.3, "PW6B95-D3(BJ)": 0.6, "PBE0-D3(BJ)": 0.5, "r²SCAN-D4": 0.3}, {"member": "BBr3 + BH3 → BHBr2 + BH2Br", "note": "Its own record has doubts.", "ωB97M-V": -26.4, "PW6B95-D3(BJ)": -29.0, "PBE0-D3(BJ)": -28.1, "r²SCAN-D4": -27.9}, {"member": "BBr3 + CH3C(O)OH → BBr2OC(CH3)(O) + HBr", "note": "Its own record has doubts.", "ωB97M-V": -31.0, "PW6B95-D3(BJ)": -26.4, "PBE0-D3(BJ)": -21.1, "r²SCAN-D4": -25.9}, {"member": "BBr3 + CH3CH(CH3)OH → BBr2OCH(CH3)2 + HBr", "ωB97M-V": -87.2, "PW6B95-D3(BJ)": -83.2, "PBE0-D3(BJ)": -78.5, "r²SCAN-D4": -82.3}, {"member": "BBr3 + CH3CH2OH → BBr2OCH2CH3 + HBr", "ωB97M-V": -85.7, "PW6B95-D3(BJ)": -81.8, "PBE0-D3(BJ)": -77.1, "r²SCAN-D4": -81.3}, {"member": "BBr3 + CH3OH → BBr2OCH3 + HBr", "ωB97M-V": -83.9, "PW6B95-D3(BJ)": -79.6, "PBE0-D3(BJ)": -74.7, "r²SCAN-D4": -79.8}, {"member": "BBr3 + CH3SH → BBr2SCH3 + HBr", "ωB97M-V": -20.3, "PW6B95-D3(BJ)": -21.5, "PBE0-D3(BJ)": -22.8, "r²SCAN-D4": -22.9}, {"member": "BBr3 + GeH4 → BHBr2 + GeH3Br", "ωB97M-V": -11.6, "PW6B95-D3(BJ)": -12.3, "PBE0-D3(BJ)": -9.9, "r²SCAN-D4": -7.5}, {"member": "BBr3 + H2O2 → BBr2OOH + HBr", "ωB97M-V": -62.8, "PW6B95-D3(BJ)": -59.8, "PBE0-D3(BJ)": -55.1, "r²SCAN-D4": -63.9}, {"member": "BBr3 + HCOOH → BBr2OCHO + HBr", "note": "Its own record has doubts.", "ωB97M-V": -27.3, "PW6B95-D3(BJ)": -24.0, "PBE0-D3(BJ)": -18.9, "r²SCAN-D4": -22.3}, {"member": "BBr3 + HCl → BBr2Cl + HBr", "ωB97M-V": -12.1, "PW6B95-D3(BJ)": -11.1, "PBE0-D3(BJ)": -10.3, "r²SCAN-D4": -11.6}, {"member": "BBr3 + HI → BBr2I + HBr", "ωB97M-V": 17.3, "PW6B95-D3(BJ)": 14.9, "PBE0-D3(BJ)": 14.1, "r²SCAN-D4": 15.8}, {"member": "BBr3 + HN(CH3)2 → BBr2N(CH3)2 + HBr", "note": "Its own record has doubts.", "ωB97M-V": -83.6, "PW6B95-D3(BJ)": -79.8, "PBE0-D3(BJ)": -78.4, "r²SCAN-D4": -76.9}, {"member": "BBr3 + N2H4 → BBr2NHNH2 + HBr", "note": "Its own record has doubts.", "ωB97M-V": -81.5, "PW6B95-D3(BJ)": -77.3, "PBE0-D3(BJ)": -76.6, "r²SCAN-D4": -77.4}, {"member": "BBr3 + PH3 → BBr2PH2 + HBr", "ωB97M-V": 46.2, "PW6B95-D3(BJ)": 45.0, "PBE0-D3(BJ)": 40.5, "r²SCAN-D4": 42.7}, {"member": "BBr3 + Si2Cl6 → BBr2SiCl3 + SiBrCl3", "ωB97M-V": -13.1, "PW6B95-D3(BJ)": -8.7, "PBE0-D3(BJ)": -6.1, "r²SCAN-D4": -8.3}, {"member": "BBr3 + Si2H6 → BBr2SiH3 + SiH3Br", "ωB97M-V": -10.8, "PW6B95-D3(BJ)": -6.9, "PBE0-D3(BJ)": -4.2, "r²SCAN-D4": -4.7}, {"member": "BBr3 + Si2H6 → BHBr2 + SiH3SiH2Br", "ωB97M-V": -23.3, "PW6B95-D3(BJ)": -22.7, "PBE0-D3(BJ)": -21.2, "r²SCAN-D4": -19.4}, {"member": "BBr3 + SiCl(CH3)3 → BBr2Cl + SiBr(CH3)3", "ωB97M-V": -8.1, "PW6B95-D3(BJ)": -7.4, "PBE0-D3(BJ)": -8.2, "r²SCAN-D4": -7.0}, {"member": "BBr3 + SiCl4 → BBr2Cl + SiBrCl3", "ωB97M-V": -4.4, "PW6B95-D3(BJ)": -4.6, "PBE0-D3(BJ)": -4.9, "r²SCAN-D4": -3.6}, {"member": "BBr3 + SiH(CH3)3 → BHBr2 + SiBr(CH3)3", "ωB97M-V": -50.4, "PW6B95-D3(BJ)": -47.7, "PBE0-D3(BJ)": -47.6, "r²SCAN-D4": -46.5}, {"member": "BBr3 + SiH2Cl2 → BBr2Cl + SiH2BrCl", "ωB97M-V": -6.3, "PW6B95-D3(BJ)": -6.2, "PBE0-D3(BJ)": -6.7, "r²SCAN-D4": -5.8}, {"member": "BBr3 + SiH2Cl2 → BBr2SiHCl2 + HBr", "ωB97M-V": 76.2, "PW6B95-D3(BJ)": 74.0, "PBE0-D3(BJ)": 69.3, "r²SCAN-D4": 74.7}, {"member": "BBr3 + SiH2Cl2 → BHBr2 + SiHBrCl2", "ωB97M-V": -26.2, "PW6B95-D3(BJ)": -25.2, "PBE0-D3(BJ)": -24.0, "r²SCAN-D4": -23.9}, {"member": "BBr3 + SiH2I2 → BBr2I + SiH2BrI", "ωB97M-V": 6.2, "PW6B95-D3(BJ)": 6.2, "PBE0-D3(BJ)": 7.1, "r²SCAN-D4": 6.1}, {"member": "BBr3 + SiH3N(CH3)2 → BBr2N(CH3)2 + SiH3Br", "note": "Its own record has doubts.", "ωB97M-V": -119.8, "PW6B95-D3(BJ)": -119.3, "PBE0-D3(BJ)": -119.2, "r²SCAN-D4": -115.9}, {"member": "BBr3 + SiH4 → BBr2SiH3 + HBr", "ωB97M-V": 78.7, "PW6B95-D3(BJ)": 77.3, "PBE0-D3(BJ)": 72.5, "r²SCAN-D4": 77.5}, {"member": "BBr3 + SiHCl3 → BBr2SiCl3 + HBr", "ωB97M-V": 74.3, "PW6B95-D3(BJ)": 71.9, "PBE0-D3(BJ)": 67.5, "r²SCAN-D4": 73.1}, {"member": "BBr3 + TiCl4 → BBr2Cl + TiBrCl3", "ωB97M-V": -10.8, "PW6B95-D3(BJ)": -12.4, "PBE0-D3(BJ)": -11.5, "r²SCAN-D4": -11.5}, {"member": "BBr3 + Zn(C2H5)2 → BBr2CH2CH3 + Zn(C2H5)Br", "ωB97M-V": -141.1, "PW6B95-D3(BJ)": -139.5, "PBE0-D3(BJ)": -139.2, "r²SCAN-D4": -136.5}], "agreement": {"margin": 4.0, "all methods": {"on_each_member's_sign": {"agree": 38, "disagree": 0, "too_close_to_tell": 2}, "on_each_pair's_order": {"agree": 709, "disagree": 1, "too_close_to_tell": 70}}, "PW6B95-D3(BJ) against ωB97M-V": {"on_each_member's_sign": {"agree": 39, "disagree": 0, "too_close_to_tell": 1}, "on_each_pair's_order": {"agree": 718, "disagree": 0, "too_close_to_tell": 62}, "mean_difference": 1.19, "mean_absolute_difference_as_percent_of_the_mean_size": 3.7, "mean_absolute_difference_in_changes_between_members_as_percent_of_their_mean_size": 3.8}, "PBE0-D3(BJ) against ωB97M-V": {"on_each_member's_sign": {"agree": 39, "disagree": 0, "too_close_to_tell": 1}, "on_each_pair's_order": {"agree": 712, "disagree": 1, "too_close_to_tell": 67}, "mean_difference": 1.86, "mean_absolute_difference_as_percent_of_the_mean_size": 6.7, "mean_absolute_difference_in_changes_between_members_as_percent_of_their_mean_size": 7.4}, "r²SCAN-D4 against ωB97M-V": {"on_each_member's_sign": {"agree": 38, "disagree": 0, "too_close_to_tell": 2}, "on_each_pair's_order": {"agree": 713, "disagree": 0, "too_close_to_tell": 67}, "mean_difference": 2.02, "mean_absolute_difference_as_percent_of_the_mean_size": 5.3, "mean_absolute_difference_in_changes_between_members_as_percent_of_their_mean_size": 5.1}}}, {"quantity": "the enthalpy of the fastest path's highest saddle over the free reactants at 298 K, in kJ/mol", "methods_and_checks": ["Single points in def2-TZVPD in PySCF, on ωB97X-D3(BJ) structures (or in a few cases ωB97X-V's) that the learned potential OrbMol-v2 proposed, with harmonic thermal terms. Each is one reaction of free molecules in the gas, which was listed by rule, and the pair may react faster in another way. Against measurements on small molecules, ωB97M-V missed three of our five marks. Its reaction enthalpies are off by 7 kJ/mol on average (8%) in 27 cases with no transition metal, which passed, and by 20 (24%) in 14 with one, which missed. Its 16 rates of abstraction are off threefold on average, which passed. Its 12 other rates are off twentyfold, and their changes between like cases by 106%, which missed. The worst are its only two of transition metals: Ti(NMe2)4 with NH3 is ten million times too slow, for no known reason, and Fe(CO)4 with H2, which changes spin, 20,000 times too fast. Its 20 activation energies are off by 7 kJ/mol (42%), which missed. In that order CCSD(T), which lacks that Ti case, is off by 6%, 16%, elevenfold, eightfold and 21%. Four more cases have no calculated rate. Nearly all the rates are of silanes and germanes, and none is of Mo, W, Ru, Rh or Ir, nor of an exchange between centres, a silylation, an addition to an oxo or a transfer of O."], "members": [{"member": "BBr3 + (CH3)2NNH2 → BBr2NHN(CH3)2 + HBr", "note": "Its own record has doubts.", "ωB97M-V": -10.9, "PW6B95-D3(BJ)": -5.7, "PBE0-D3(BJ)": -19.6, "r²SCAN-D4": -20.4}, {"member": "BBr3 + (CH3)3CNH2 → BBr2NHC(CH3)3 + HBr", "note": "Its own record has doubts.", "ωB97M-V": -18.5, "PW6B95-D3(BJ)": -13.7, "PBE0-D3(BJ)": -27.0, "r²SCAN-D4": -24.5}, {"member": "BBr3 + Al(C2H5)3 → BBr2CH2CH3 + Al(C2H5)2Br", "note": "Its own record has doubts.", "ωB97M-V": -5.1, "PW6B95-D3(BJ)": -10.6, "PBE0-D3(BJ)": -9.6, "r²SCAN-D4": -5.9}, {"member": "BBr3 + Al(CH3)2Cl → BBr2Cl + Al(CH3)2Br", "note": "Its own record has doubts.", "ωB97M-V": -21.8, "PW6B95-D3(BJ)": -22.4, "PBE0-D3(BJ)": -24.3, "r²SCAN-D4": -19.3}, {"member": "BBr3 + Al(CH3)3 → BBr2CH3 + Al(CH3)2Br", "note": "Its own record has doubts.", "ωB97M-V": 0.7, "PW6B95-D3(BJ)": -2.2, "PBE0-D3(BJ)": -4.5, "r²SCAN-D4": -1.1}, {"member": "BBr3 + Al(N(CH3)2)3 → BBr2N(CH3)2 + Al(N(CH3)2)2Br", "note": "Its own record has doubts.", "ωB97M-V": -186.2, "PW6B95-D3(BJ)": -183.2, "PBE0-D3(BJ)": -183.2, "r²SCAN-D4": -172.7}, {"member": "BBr3 + AlCl3 → BBr2Cl + AlBrCl2", "note": "Its own record has doubts.", "ωB97M-V": -25.1, "PW6B95-D3(BJ)": -27.3, "PBE0-D3(BJ)": -30.2, "r²SCAN-D4": -23.7}, {"member": "BBr3 + AlH3 → BHBr2 + AlH2Br", "note": "Its own record has doubts.", "ωB97M-V": -111.1, "PW6B95-D3(BJ)": -115.9, "PBE0-D3(BJ)": -115.9, "r²SCAN-D4": -116.3}, {"member": "BBr3 + AlI3 → BBr2I + AlBrI2", "note": "Its own record has doubts.", "ωB97M-V": -16.6, "PW6B95-D3(BJ)": -22.5, "PBE0-D3(BJ)": -23.8, "r²SCAN-D4": -12.0}, {"member": "BBr3 + BCl3 → BBr2Cl + BBrCl2", "ωB97M-V": 58.4, "PW6B95-D3(BJ)": 60.1, "PBE0-D3(BJ)": 50.8, "r²SCAN-D4": 59.6}, {"member": "BBr3 + BH3 → BHBr2 + BH2Br", "note": "Its own record has doubts.", "ωB97M-V": -11.2, "PW6B95-D3(BJ)": -15.1, "PBE0-D3(BJ)": -20.4, "r²SCAN-D4": -17.2}, {"member": "BBr3 + CH3C(O)OH → BBr2OC(CH3)(O) + HBr", "note": "Its own record has doubts.", "ωB97M-V": -26.8, "PW6B95-D3(BJ)": -22.3, "PBE0-D3(BJ)": -31.7, "r²SCAN-D4": -37.2}, {"member": "BBr3 + CH3CH(CH3)OH → BBr2OCH(CH3)2 + HBr", "ωB97M-V": -1.8, "PW6B95-D3(BJ)": 3.2, "PBE0-D3(BJ)": -6.5, "r²SCAN-D4": -11.3}, {"member": "BBr3 + CH3CH2OH → BBr2OCH2CH3 + HBr", "ωB97M-V": 1.2, "PW6B95-D3(BJ)": 6.2, "PBE0-D3(BJ)": -3.2, "r²SCAN-D4": -9.0}, {"member": "BBr3 + CH3OH → BBr2OCH3 + HBr", "ωB97M-V": 5.8, "PW6B95-D3(BJ)": 10.7, "PBE0-D3(BJ)": 1.5, "r²SCAN-D4": -4.7}, {"member": "BBr3 + CH3SH → BBr2SCH3 + HBr", "ωB97M-V": 47.2, "PW6B95-D3(BJ)": 39.4, "PBE0-D3(BJ)": 23.3, "r²SCAN-D4": 23.2}, {"member": "BBr3 + GeH4 → BHBr2 + GeH3Br", "ωB97M-V": 86.6, "PW6B95-D3(BJ)": 79.2, "PBE0-D3(BJ)": 75.4, "r²SCAN-D4": 86.9}, {"member": "BBr3 + H2O2 → BBr2OOH + HBr", "ωB97M-V": 36.8, "PW6B95-D3(BJ)": 39.2, "PBE0-D3(BJ)": 28.5, "r²SCAN-D4": 18.8}, {"member": "BBr3 + HCOOH → BBr2OCHO + HBr", "note": "Its own record has doubts.", "ωB97M-V": -14.7, "PW6B95-D3(BJ)": -10.5, "PBE0-D3(BJ)": -20.1, "r²SCAN-D4": -25.3}, {"member": "BBr3 + HCl → BBr2Cl + HBr", "ωB97M-V": 83.0, "PW6B95-D3(BJ)": 79.8, "PBE0-D3(BJ)": 65.6, "r²SCAN-D4": 66.1}, {"member": "BBr3 + HI → BBr2I + HBr", "ωB97M-V": 96.2, "PW6B95-D3(BJ)": 84.3, "PBE0-D3(BJ)": 69.3, "r²SCAN-D4": 72.9}, {"member": "BBr3 + HN(CH3)2 → BBr2N(CH3)2 + HBr", "note": "Its own record has doubts.", "ωB97M-V": -29.0, "PW6B95-D3(BJ)": -21.7, "PBE0-D3(BJ)": -34.2, "r²SCAN-D4": -34.8}, {"member": "BBr3 + N2H4 → BBr2NHNH2 + HBr", "note": "Its own record has doubts.", "ωB97M-V": -19.9, "PW6B95-D3(BJ)": -15.7, "PBE0-D3(BJ)": -29.4, "r²SCAN-D4": -32.7}, {"member": "BBr3 + PH3 → BBr2PH2 + HBr", "ωB97M-V": 113.4, "PW6B95-D3(BJ)": 101.2, "PBE0-D3(BJ)": 81.5, "r²SCAN-D4": 84.4}, {"member": "BBr3 + Si2Cl6 → BBr2SiCl3 + SiBrCl3", "ωB97M-V": 231.5, "PW6B95-D3(BJ)": 210.4, "PBE0-D3(BJ)": 217.7, "r²SCAN-D4": 234.9}, {"member": "BBr3 + Si2H6 → BBr2SiH3 + SiH3Br", "ωB97M-V": 129.8, "PW6B95-D3(BJ)": 117.8, "PBE0-D3(BJ)": 117.9, "r²SCAN-D4": 134.5}, {"member": "BBr3 + Si2H6 → BHBr2 + SiH3SiH2Br", "ωB97M-V": 74.0, "PW6B95-D3(BJ)": 66.5, "PBE0-D3(BJ)": 62.7, "r²SCAN-D4": 75.7}, {"member": "BBr3 + SiCl(CH3)3 → BBr2Cl + SiBr(CH3)3", "ωB97M-V": 95.4, "PW6B95-D3(BJ)": 96.4, "PBE0-D3(BJ)": 90.8, "r²SCAN-D4": 102.4}, {"member": "BBr3 + SiCl4 → BBr2Cl + SiBrCl3", "ωB97M-V": 130.6, "PW6B95-D3(BJ)": 126.1, "PBE0-D3(BJ)": 119.5, "r²SCAN-D4": 133.1}, {"member": "BBr3 + SiH(CH3)3 → BHBr2 + SiBr(CH3)3", "ωB97M-V": 39.7, "PW6B95-D3(BJ)": 38.0, "PBE0-D3(BJ)": 29.6, "r²SCAN-D4": 40.3}, {"member": "BBr3 + SiH2Cl2 → BBr2Cl + SiH2BrCl", "ωB97M-V": 104.5, "PW6B95-D3(BJ)": 101.7, "PBE0-D3(BJ)": 94.1, "r²SCAN-D4": 106.1}, {"member": "BBr3 + SiH2Cl2 → BBr2SiHCl2 + HBr", "ωB97M-V": 153.0, "PW6B95-D3(BJ)": 141.8, "PBE0-D3(BJ)": 124.2, "r²SCAN-D4": 129.5}, {"member": "BBr3 + SiH2Cl2 → BHBr2 + SiHBrCl2", "ωB97M-V": 80.5, "PW6B95-D3(BJ)": 72.5, "PBE0-D3(BJ)": 63.5, "r²SCAN-D4": 72.3}, {"member": "BBr3 + SiH2I2 → BBr2I + SiH2BrI", "ωB97M-V": 111.3, "PW6B95-D3(BJ)": 101.3, "PBE0-D3(BJ)": 94.6, "r²SCAN-D4": 109.0}, {"member": "BBr3 + SiH3N(CH3)2 → BBr2N(CH3)2 + SiH3Br", "note": "Its own record has doubts.", "ωB97M-V": -38.2, "PW6B95-D3(BJ)": -37.3, "PBE0-D3(BJ)": -41.6, "r²SCAN-D4": -30.7}, {"member": "BBr3 + SiH4 → BBr2SiH3 + HBr", "ωB97M-V": 154.8, "PW6B95-D3(BJ)": 143.3, "PBE0-D3(BJ)": 125.7, "r²SCAN-D4": 129.4}, {"member": "BBr3 + SiHCl3 → BBr2SiCl3 + HBr", "ωB97M-V": 160.6, "PW6B95-D3(BJ)": 148.6, "PBE0-D3(BJ)": 131.7, "r²SCAN-D4": 137.8}, {"member": "BBr3 + TiCl4 → BBr2Cl + TiBrCl3", "ωB97M-V": 33.5, "PW6B95-D3(BJ)": 29.5, "PBE0-D3(BJ)": 28.5, "r²SCAN-D4": 36.4}, {"member": "BBr3 + Zn(C2H5)2 → BBr2CH2CH3 + Zn(C2H5)Br", "ωB97M-V": 6.8, "PW6B95-D3(BJ)": 1.8, "PBE0-D3(BJ)": 2.8, "r²SCAN-D4": 2.5}], "agreement": {"margin": 4.0, "all methods": {"on_each_member's_sign": {"agree": 34, "disagree": 2, "too_close_to_tell": 3}, "on_each_pair's_order": {"agree": 660, "disagree": 31, "too_close_to_tell": 50}}, "PW6B95-D3(BJ) against ωB97M-V": {"on_each_member's_sign": {"agree": 35, "disagree": 0, "too_close_to_tell": 4}, "on_each_pair's_order": {"agree": 696, "disagree": 2, "too_close_to_tell": 43}, "mean_difference": -3.22, "mean_absolute_difference_as_percent_of_the_mean_size": 9.1, "mean_absolute_difference_in_changes_between_members_as_percent_of_their_mean_size": 8.5}, "PBE0-D3(BJ) against ωB97M-V": {"on_each_member's_sign": {"agree": 34, "disagree": 0, "too_close_to_tell": 5}, "on_each_pair's_order": {"agree": 695, "disagree": 6, "too_close_to_tell": 40}, "mean_difference": -10.9, "mean_absolute_difference_as_percent_of_the_mean_size": 16.7, "mean_absolute_difference_in_changes_between_members_as_percent_of_their_mean_size": 10.2}, "r²SCAN-D4 against ωB97M-V": {"on_each_member's_sign": {"agree": 34, "disagree": 1, "too_close_to_tell": 4}, "on_each_pair's_order": {"agree": 677, "disagree": 14, "too_close_to_tell": 50}, "mean_difference": -6.19, "mean_absolute_difference_as_percent_of_the_mean_size": 13.7, "mean_absolute_difference_in_changes_between_members_as_percent_of_their_mean_size": 13.3}}}]}